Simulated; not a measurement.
{"material": "I4/mcm CuAl₂(110) on P6₃/mmc MoTe₂(0001)", "family": "metals on semiconductors and insulators", "design": {"substrate": "MoTe2", "film": "CuAl2", "fit": 1}, "method": "One abrupt interface between two stoichiometric slabs in vacuum, at 0 K, with the film strained to the substrate. Indices are on the axes of each space group's standard setting. Each crystal was relaxed beforehand in r²SCAN+rVV10 in VASP. The learned potential PET-MAD ranked its faces and endings, and with D3 chose the arrangement, and but for magnetic metals and some other magnets set the film's thinning and inner displacements and each slab's far face, which DFT holds as they are. r²SCAN+rVV10 in our DFT code (PAW, 480 eV, dipole correction) relaxed up to 6 Å on each side of the interface, and the same atoms of each slab alone, for up to three pairs of endings. The values are those of the pair with the highest work of separation less the cost of its two cuts, which is the potential's less what the bare slabs gain in DFT. Band edges are those of the unstrained bulk crystals in HSE06, plus any spin–orbit shift from r²SCAN in VASP, lined up by the atoms' potentials in each slab's middle, and followed to the interface along any field there.", "check_against_measurements": {"summary": "The barriers were compared with published measurements on 249 pairs, whatever face was measured and with a pair's two barriers related by its measured gap, and were 0.45 eV off for electrons and 0.53 for holes (root mean square), with the largest misses on wide gaps. Their differences between two substrates under one metal beat predicting none, though for electrons only narrowly without the gaps of over 5 eV, but those between two metals on one substrate didn't: they were 0.44 eV off against 0.38, though 70% of those measured at 0.2 eV or more had the right sign. The works were compared with those of 62 pairs, mostly from liquid drops on ceramics or glass and then raised by 28% (the median by which the solid metals' calculated surface energies exceed their liquids' measured surface tensions), and were 0.76 J/m² too high on average, most of all on nitrides, SiC and diamond, and their differences were worse than predicting none (1.04 against 0.54 J/m²). The dipole is unchecked. Where two metals' barriers were calculated to differ by 0.65 eV or more, the measured difference was typically a third of that, so a ranking of metals is the calculation's, and may not hold in real contacts. The 25 electron barriers that were calculated at 0.6 eV or less, with 1.5 eV or more for holes, were 0.5 eV too low on average. About a fifth of the library was added after this comparison: most of its magnets, ordered alloys and semimetals, every crystal of over 24 atoms, and those with Pr, Nd or a noble gas. Eleven electron barriers with those metals, seven of them Cr's, were then 0.77 eV off, or 0.43 without Cr on BN, which was 2.2 eV too low. Three more were stopped unfinished.", "properties": {"electron barrier": {"bar": "missed, with an error in a change of substrate of 0.63 eV, against a bar of 0.40 and 1.31 for predicting no change", "least_change_taken_as_resolved": "0.65 eV"}, "hole barrier": {"bar": "missed, with an error in a change of substrate of 0.80 eV, against a bar of 0.40 and 1.71 for predicting no change", "least_change_taken_as_resolved": "0.8 eV"}}, "failed": {"a barrier's change between two metals on one substrate": "an error of 0.44 eV, against a bar of 0.40 and 0.38 for predicting no change", "work of separation": "an error in a change of 1.04 J/m², against a bar of 0.45 and 0.54 for predicting no change"}}, "known_limit": "Against measurements of liquid metals on crystals with a gap, this method's works of separation did worse than predicting no change. They are those of ideal, clean faces, and can be many times the measured ones, above all on diamond, SiC and nitrides.", "warnings": ["Nothing tests how far the two crystals would react in time, or whether this interface could be grown. Other faces, endings or oxygen contents can give very different values."], "substrate": {"formula": "MoTe2", "space_group": "P6_3/mmc", "lattice_lengths_A": [3.546, 3.546, 14.239], "face": "(0001)", "cells_in_the_ending": 1, "outer_planes_before_relaxing": "Te, Mo at 1.8 Å", "on_the_relaxed_bare_face": "each element's outermost atom lies at a depth of 0.0 Å for Te and 1.8 Å for Mo", "hse06_gap_eV": 1.21, "r2scan_rvv10_gap_without_spin_orbit_coupling_eV": 0.9, "spin_orbit_coupling_included": true, "bare_ionisation_energy_eV": 5.14, "bare_electron_affinity_eV": 3.93}, "film": {"formula": "CuAl2", "space_group": "I4/mcm", "lattice_lengths_A": [5.99, 5.99, 4.791], "face": "(110)", "cells_in_the_ending": 1, "outer_planes_before_relaxing": "Al, Cu₂ at 0.8 Å, Al at 1.5 Å, Al₂ at 2.9 Å", "on_the_relaxed_bare_face": "each element's outermost atom lies at a depth of 0.0 Å for Al and 0.6 Å for Cu", "note": "The lattice lengths are the unstrained crystal's, and the bare levels the strained film's.", "bare_work_function_eV": 4.43}, "fit": "4 cells of CuAl₂(110) on 7 of MoTe₂(0001), with [1-11] along [5-4-10], in 76.2 Å² and 156 atoms; the film is strained by −2.1% and −4.1% in the plane and +2.5% along its normal", "values": {"electron_barrier_eV": 0.29, "hole_barrier_eV": 0.92, "work_of_separation_J_per_m2": 0.52, "shortest_distance_across_A": 2.86, "interface_dipole_eV": 0.21}, "standard_errors": {}, "definitions": {"electron_barrier_eV": "The substrate's conduction edge less the Fermi level.", "hole_barrier_eV": "The Fermi level less the substrate's valence edge.", "work_of_separation_J_per_m2": "The energy to part the interface into two relaxed slabs, with the film still strained.", "shortest_distance_across_A": "The shortest distance between an atom of the substrate and one of the film.", "interface_dipole_eV": "How far joining raises the film's levels against the substrate's, from where a common vacuum level puts them."}, "search": ["the learned potential PET-MAD, with D3's dispersion, relaxed 32 placings of 2 pairs of endings, and has a work of separation of 0.81 J/m² for this one", "MoTe₂ ends, before relaxing and in one cell of its face, in Te, Mo at 1.8 Å", "CuAl₂ ends, before relaxing and in one cell of its face, in Al, Cu₂ at 0.8 Å, Al at 1.5 Å, Al₂ at 2.9 Å"], "other_endings": ["in the same DFT with CuAl₂ ending in Al₂, Al at 1.3 Å, Cu₂ at 2.1 Å, Al at 2.9 Å, which ranks 0.11 J/m² behind: electron barrier 0.37 eV, hole barrier 0.83 eV, dipole +0.18 eV and work of separation 0.41 J/m², with a bare work function of 4.48 eV for CuAl₂ and Al–Te nearest across (its joined cell's furthest atom, of Al, moved 0.18 Å)"], "bonding": "shortest distance across 2.86 Å (Al–Te, the film's atom first); contacts within 1.17 times their covalent radii and 0.7 Å of both atoms' shortest: Al–Te 2.6 per nm² at 2.86–2.88 Å", "structure": {"cell_A": [[-1.773, 9.212, 0.0], [-7.092, -6.142, 0.0], [0.0, 0.0, 53.76]], "symbols": "Te Mo Te Te Mo Te Te Mo Te Te Mo Te Te Mo Te Te Mo Te Te Mo Te Te Mo Te Te Mo Te Te Mo Te Te Mo Te Te Mo Te Te Mo Te Te Mo Te Te Mo Te Te Mo Te Te Mo Te Te Mo Te Te Mo Te Te Mo Te Te Mo Te Te Mo Te Te Mo Te Te Mo Te Te Mo Te Te Mo Te Te Mo Te Te Mo Te Al Al Al Cu Cu Al Al Al Al Cu Cu Al Al Al Al Cu Cu Al Al Al Al Cu Cu Al Al Al Al Cu Cu Al Al Al Al Cu Cu Al Al Al Al Cu Cu Al Al Al Al Cu Cu Al Al Al Al Cu Cu Al Al Al Al Cu Cu Al Al Al Al Cu Cu Al Al Al Al Cu Cu Al", "substrate_atoms": 84, "positions_from_the_learned_potential_A": [[-3.55, -2.05, 7.41], [-5.33, -1.02, 9.2], [-3.55, -2.05, 10.99], [-5.32, -1.02, 14.47], [-3.55, -2.05, 16.26], [-5.32, -1.02, 18.06], [-3.55, -2.05, 21.59], [-5.32, -1.02, 23.38], [-3.55, -2.05, 25.18], [-5.31, -1.01, 28.68], [-3.54, -2.03, 30.48], [-5.3, -1.01, 32.27], [-5.32, 1.02, 7.41], [-7.1, 2.05, 9.2], [-5.32, 1.02, 10.99], [-7.09, 2.05, 14.47], [-5.32, 1.02, 16.26], [-7.09, 2.05, 18.06], [-5.32, 1.02, 21.59], [-7.09, 2.05, 23.38], [-5.32, 1.02, 25.18], [-7.09, 2.06, 28.68], [-5.32, 1.03, 30.48], [-7.1, 2.05, 32.27], [-1.78, 1.02, 7.41], [-3.55, 2.05, 9.2], [-1.78, 1.02, 10.99], [-3.55, 2.05, 14.47], [-1.77, 1.02, 16.26], [-3.55, 2.05, 18.06], [-1.77, 1.02, 21.59], [-3.55, 2.05, 23.38], [-1.77, 1.02, 25.18], [-3.55, 2.04, 28.67], [-1.79, 1.02, 30.48], [-3.55, 2.05, 32.27], [-3.55, 4.09, 7.41], [-5.33, 5.12, 9.2], [-3.55, 4.09, 10.99], [-5.32, 5.12, 14.47], [-3.55, 4.09, 16.26], [-5.32, 5.12, 18.06], [-3.55, 4.09, 21.59], [-5.32, 5.12, 23.38], [-3.55, 4.09, 25.18], [-5.32, 5.12, 28.68], [-3.52, 4.09, 30.46], [-5.3, 5.11, 32.22], [-7.1, 4.09, 7.41], [-7.1, -4.09, 9.2], [-7.1, 4.09, 10.99], [-7.09, -4.09, 14.47], [-7.09, 4.09, 16.26], [-7.09, -4.09, 18.06], [-7.09, 4.09, 21.59], [-7.09, -4.09, 23.38], [-7.09, 4.09, 25.18], [-7.1, -4.08, 28.69], [-7.1, 4.09, 30.48], [-7.11, -4.07, 32.23], [-7.1, -2.05, 7.41], [-1.78, 5.12, 9.2], [-7.1, -2.05, 10.99], [-1.77, 5.12, 14.47], [-7.09, -2.05, 16.26], [-1.77, 5.12, 18.06], [-7.09, -2.05, 21.59], [-1.77, 5.12, 23.38], [-7.09, -2.05, 25.18], [-1.77, 5.13, 28.66], [-7.1, -2.01, 30.47], [-1.77, 5.13, 32.26], [-1.78, 7.17, 7.41], [-1.78, -1.02, 9.2], [-1.78, 7.16, 10.99], [-1.77, -1.02, 14.47], [-1.77, 7.17, 16.26], [-1.77, -1.02, 18.06], [-1.77, 7.17, 21.59], [-1.77, -1.02, 23.38], [-1.77, 7.17, 25.18], [-1.78, -1.02, 28.67], [-1.77, 7.17, 30.46], [-1.77, -1.02, 32.27], [-5.72, 5.42, 46.35], [-3.96, 3.39, 46.35], [-6.61, 2.87, 45.15], [-3.51, -2.5, 44.16], [-5.28, -4.04, 44.16], [-4.84, 4.4, 43.4], [-7.47, 3.87, 42.02], [-5.74, 1.87, 42.02], [-4.83, 4.4, 40.7], [-5.27, -4.04, 39.88], [-3.5, -2.5, 39.88], [-6.6, 2.87, 39.04], [-5.69, 5.4, 37.74], [-3.95, 3.38, 37.7], [-6.57, 2.87, 36.36], [-4.39, 2.09, 35.46], [-6.15, 0.56, 35.63], [-4.84, 4.43, 34.96], [-4.83, 0.82, 46.35], [-3.07, -1.22, 46.35], [-5.72, -1.74, 45.15], [-4.39, 2.1, 44.16], [-6.17, 0.57, 44.16], [-3.95, -0.2, 43.4], [-6.58, -0.74, 42.02], [-4.86, -2.73, 42.02], [-3.94, -0.2, 40.7], [-6.16, 0.57, 39.88], [-4.38, 2.1, 39.86], [-5.72, -1.74, 39.03], [-4.81, 0.8, 37.71], [-3.07, -1.2, 37.71], [-5.74, -1.75, 36.35], [-3.51, -2.5, 35.64], [-5.27, -4.05, 35.63], [-4.01, -0.26, 34.88], [-2.17, 8.49, 46.35], [-7.5, 0.32, 46.35], [-3.06, 5.94, 45.15], [-7.05, -5.57, 44.16], [-1.73, -0.97, 44.16], [-8.38, 1.33, 43.4], [-3.92, 6.94, 42.02], [-2.2, 4.94, 42.02], [-8.37, 1.33, 40.7], [-1.73, -0.97, 39.86], [-7.05, -5.58, 39.88], [-3.06, 5.94, 38.99], [-2.16, 8.47, 37.71], [-7.5, 0.32, 37.71], [-3.04, 5.95, 36.29], [-7.93, -0.98, 35.49], [-2.62, 3.63, 35.57], [-8.31, 1.37, 34.94], [-1.29, 3.89, 46.35], [-6.62, -4.29, 46.35], [-2.18, 1.33, 45.15], [-7.94, -0.97, 44.16], [-2.62, 3.64, 44.16], [-7.5, -3.27, 43.4], [-3.04, 2.33, 42.02], [-1.31, 0.34, 42.02], [-7.49, -3.27, 40.7], [-2.61, 3.64, 39.87], [-7.94, -0.97, 39.86], [-2.17, 1.33, 38.98], [-1.28, 3.89, 37.7], [-6.63, -4.27, 37.74], [-2.2, 1.29, 36.28], [-7.04, -5.6, 35.64], [-1.73, -0.98, 35.41], [-7.49, -3.31, 34.97]], "relaxed_positions_A": [[-3.55, -2.05, 7.41], [-5.33, -1.02, 9.2], [-3.55, -2.05, 10.99], [-5.32, -1.02, 14.47], [-3.55, -2.05, 16.26], [-5.32, -1.02, 18.06], [-3.55, -2.05, 21.59], [-5.32, -1.02, 23.38], [-3.55, -2.05, 25.18], [-5.31, -1.02, 28.66], [-3.53, -2.04, 30.45], [-5.3, -1.01, 32.26], [-5.32, 1.02, 7.41], [-7.1, 2.05, 9.2], [-5.32, 1.02, 10.99], [-7.09, 2.05, 14.47], [-5.32, 1.02, 16.26], [-7.09, 2.05, 18.06], [-5.32, 1.02, 21.59], [-7.09, 2.05, 23.38], [-5.32, 1.02, 25.18], [-7.09, 2.05, 28.66], [-5.31, 1.02, 30.45], [-7.1, 2.04, 32.25], [-1.78, 1.02, 7.41], [-3.55, 2.05, 9.2], [-1.78, 1.02, 10.99], [-3.55, 2.05, 14.47], [-1.77, 1.02, 16.26], [-3.55, 2.05, 18.06], [-1.77, 1.02, 21.59], [-3.55, 2.05, 23.38], [-1.77, 1.02, 25.18], [-3.55, 2.04, 28.64], [-1.79, 1.02, 30.44], [-3.55, 2.04, 32.25], [-3.55, 4.09, 7.41], [-5.33, 5.12, 9.2], [-3.55, 4.09, 10.99], [-5.32, 5.12, 14.47], [-3.55, 4.09, 16.26], [-5.32, 5.12, 18.06], [-3.55, 4.09, 21.59], [-5.32, 5.12, 23.38], [-3.55, 4.09, 25.18], [-5.32, 5.12, 28.66], [-3.52, 4.07, 30.42], [-5.29, 5.1, 32.21], [-7.1, 4.09, 7.41], [-7.1, -4.09, 9.2], [-7.1, 4.09, 10.99], [-7.09, -4.09, 14.47], [-7.09, 4.09, 16.26], [-7.09, -4.09, 18.06], [-7.09, 4.09, 21.59], [-7.09, -4.09, 23.38], [-7.09, 4.09, 25.18], [-7.1, -4.08, 28.66], [-7.1, 4.1, 30.46], [-7.12, -4.05, 32.21], [-7.1, -2.05, 7.41], [-1.78, 5.12, 9.2], [-7.1, -2.05, 10.99], [-1.77, 5.12, 14.47], [-7.09, -2.05, 16.26], [-1.77, 5.12, 18.06], [-7.09, -2.05, 21.59], [-1.77, 5.12, 23.38], [-7.09, -2.05, 25.18], [-1.77, 5.13, 28.63], [-7.1, -2.01, 30.43], [-1.78, 5.13, 32.24], [-1.78, 7.17, 7.41], [-1.78, -1.02, 9.2], [-1.78, 7.16, 10.99], [-1.77, -1.02, 14.47], [-1.77, 7.17, 16.26], [-1.77, -1.02, 18.06], [-1.77, 7.17, 21.59], [-1.77, -1.02, 23.38], [-1.77, 7.17, 25.18], [-1.78, -1.02, 28.64], [-1.79, 7.16, 30.43], [-1.77, -1.02, 32.24], [-5.72, 5.42, 46.38], [-3.96, 3.38, 46.38], [-6.61, 2.86, 45.17], [-3.51, -2.51, 44.18], [-5.28, -4.04, 44.18], [-4.84, 4.4, 43.42], [-7.47, 3.86, 42.04], [-5.74, 1.86, 42.04], [-4.83, 4.4, 40.72], [-5.27, -4.05, 39.91], [-3.5, -2.51, 39.9], [-6.6, 2.86, 39.07], [-5.68, 5.4, 37.76], [-3.96, 3.37, 37.72], [-6.58, 2.87, 36.39], [-4.39, 2.1, 35.49], [-6.16, 0.56, 35.64], [-4.84, 4.43, 34.96], [-4.83, 0.81, 46.38], [-3.07, -1.23, 46.38], [-5.72, -1.74, 45.17], [-4.39, 2.1, 44.18], [-6.17, 0.56, 44.18], [-3.95, -0.21, 43.42], [-6.58, -0.75, 42.04], [-4.86, -2.74, 42.04], [-3.94, -0.21, 40.72], [-6.16, 0.56, 39.91], [-4.38, 2.09, 39.89], [-5.72, -1.74, 39.08], [-4.8, 0.8, 37.73], [-3.07, -1.2, 37.72], [-5.74, -1.75, 36.39], [-3.51, -2.5, 35.65], [-5.28, -4.04, 35.66], [-4.01, -0.25, 34.94], [-2.17, 8.49, 46.38], [-7.5, 0.31, 46.38], [-3.06, 5.93, 45.17], [-7.05, -5.58, 44.18], [-1.73, -0.97, 44.18], [-8.39, 1.33, 43.42], [-3.92, 6.93, 42.04], [-2.2, 4.94, 42.04], [-8.37, 1.33, 40.72], [-1.73, -0.98, 39.88], [-7.05, -5.58, 39.9], [-3.06, 5.93, 39.04], [-2.16, 8.47, 37.72], [-7.51, 0.32, 37.73], [-3.04, 5.95, 36.33], [-7.93, -0.98, 35.5], [-2.62, 3.63, 35.58], [-8.31, 1.37, 34.96], [-1.29, 3.88, 46.38], [-6.62, -4.3, 46.38], [-2.18, 1.33, 45.17], [-7.94, -0.98, 44.18], [-2.62, 3.63, 44.18], [-7.5, -3.28, 43.42], [-3.04, 2.32, 42.04], [-1.31, 0.33, 42.04], [-7.49, -3.28, 40.72], [-2.61, 3.63, 39.9], [-7.94, -0.97, 39.89], [-2.17, 1.32, 39.03], [-1.27, 3.89, 37.72], [-6.64, -4.28, 37.76], [-2.19, 1.3, 36.32], [-7.04, -5.59, 35.64], [-1.73, -0.98, 35.42], [-7.48, -3.31, 34.96]], "largest_force_eV_per_A": 0.025}, "run_times": ["structure search with the learned potential PET-MAD and D3 (156 atoms): 136 s on 16 vCPUs (Intel Xeon).", "r²SCAN+rVV10 potentials and edges of a bulk crystal in our DFT code (6 atoms): 4 s on 16 vCPUs (AMD EPYC).", "HSE06 band edges of a bulk crystal in our DFT code (6 atoms): 31 s on 16 vCPUs (Intel Xeon).", "r²SCAN+rVV10 relaxation of a slab in our DFT code, 5 runs (72 to 156 atoms): 38 to 317 s each on 16 vCPUs (AMD EPYC, Intel Xeon).", "r²SCAN+rVV10 single point of a slab in our DFT code, 5 runs (72 to 156 atoms): 59 to 676 s each on 16 vCPUs (AMD EPYC, Intel Xeon)."]}